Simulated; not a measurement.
{"series": "Guests on sites of Ta at the top of the slip by 1/2[1 -1 1] on (1 1 0) in bcc Ta", "what_changes": "the guest", "about": "These values are gathered from the members' own records, and the series may have further members that aren't given here. A pair of members is compared in the methods that have both. The methods disagree on it if two put it in opposite orders, each by more than any stated margin, and it's otherwise too close to tell if one is within that margin. Signs are counted likewise. A percentage is null where the mean size is within the margin. Agreement between methods doesn't show that they're right.", "quantities": [{"quantity": "the segregation energy on the site nearest the fault's middle, in eV", "methods_and_checks": ["Each energy is against a site far from the fault, and is negative where the fault binds the guest. r²SCAN relaxed a member in the DFT code, with plane waves and PAW, and any other functional is a single point on that structure, scaled to its own volume but for HSE06 and TASK. These segregation energies haven't been checked against measurements."], "members": [{"member": "a vacancy of Ta", "r2SCAN": -0.626, "PBEsol": -0.617, "RPBE": -0.566}, {"member": "Li on a site of Ta", "r2SCAN": -0.23, "PBEsol": -0.191, "RPBE": -0.194}, {"member": "Be on a site of Ta", "r2SCAN": -0.262, "PBEsol": -0.223, "RPBE": -0.23}, {"member": "Mg on a site of Ta", "r2SCAN": -0.114, "PBEsol": -0.106, "RPBE": -0.104}, {"member": "Al on a site of Ta", "r2SCAN": -0.106, "PBEsol": -0.099, "RPBE": -0.109}, {"member": "Si on a site of Ta", "r2SCAN": -0.377, "PBEsol": -0.342, "RPBE": -0.361}, {"member": "P on a site of Ta", "r2SCAN": -0.722, "PBEsol": -0.653, "RPBE": -0.67}, {"member": "S on a site of Ta", "note": "The guest lies 0.63 Å off its site at the reference, and not every direction was tried at each site. ", "r2SCAN": -0.801, "PBEsol": -0.717, "RPBE": -0.662}, {"member": "Ca on a site of Ta", "r2SCAN": -0.603, "PBEsol": -0.567, "RPBE": -0.539}, {"member": "Sc on a site of Ta", "r2SCAN": -0.296, "PBEsol": -0.302, "RPBE": -0.274}, {"member": "Ti on a site of Ta", "r2SCAN": -0.126, "PBEsol": -0.135, "RPBE": -0.12}, {"member": "V on a site of Ta", "note": "In PBEsol the largest moments at the main sites are 0, 0, 0 and 0 μB, unlike r²SCAN's, so its energies are of another magnetic state. In RPBE the largest moments at the main sites are 0, 0, 0 and 0 μB, unlike r²SCAN's, so its energies are of another magnetic state.", "r2SCAN": 0.012, "PBEsol": -0.039, "RPBE": -0.039}, {"member": "Cr on a site of Ta", "note": "In PBEsol the largest moments at the main sites are 0, 0, 0 and 0 μB, unlike r²SCAN's, so its energies are of another magnetic state. In RPBE the largest moments at the main sites are 1.17, 0.96, 0.99 and 0.83 μB, unlike r²SCAN's, so its energies are of another magnetic state.", "r2SCAN": 0.037, "PBEsol": 0.009, "RPBE": 0.006}, {"member": "Mn on a site of Ta", "note": "In PBEsol the largest moments at the main sites are 0, 1.11 and 0 μB, unlike r²SCAN's, so its energies are of another magnetic state. In RPBE the largest moments at the main sites are 2.01, 2.18 and 2.1 μB, unlike r²SCAN's, so its energies are of another magnetic state.", "r2SCAN": -0.04, "PBEsol": 0.028, "RPBE": -0.024}, {"member": "Fe on a site of Ta", "note": "In PBEsol the largest moments at the main sites are 0, 0 and 0 μB, unlike r²SCAN's, so its energies are of another magnetic state. In RPBE the largest moments at the main sites are 0.4, 1.14 and 0.99 μB, unlike r²SCAN's, so its energies are of another magnetic state.", "r2SCAN": -0.022, "PBEsol": 0.069, "RPBE": 0.044}, {"member": "Co on a site of Ta", "note": "In PBEsol the largest moments at the main sites are 0, 0 and 0 μB, unlike r²SCAN's, so its energies are of another magnetic state. In RPBE the largest moments at the main sites are 0, 0 and 0.68 μB, unlike r²SCAN's, so its energies are of another magnetic state.", "r2SCAN": 0.001, "PBEsol": -0.014, "RPBE": -0.03}, {"member": "Ni on a site of Ta", "r2SCAN": -0.106, "PBEsol": -0.059, "RPBE": -0.072}, {"member": "Cu on a site of Ta", "r2SCAN": -0.13, "PBEsol": -0.093, "RPBE": -0.104}, {"member": "Zn on a site of Ta", "r2SCAN": -0.13, "PBEsol": -0.109, "RPBE": -0.116}, {"member": "Ga on a site of Ta", "r2SCAN": -0.174, "PBEsol": -0.155, "RPBE": -0.162}, {"member": "Ge on a site of Ta", "r2SCAN": -0.315, "PBEsol": -0.286, "RPBE": -0.294}, {"member": "Se on a site of Ta", "r2SCAN": -0.613, "PBEsol": -0.564, "RPBE": -0.543}, {"member": "Y on a site of Ta", "r2SCAN": -0.561, "PBEsol": -0.535, "RPBE": -0.508}, {"member": "Zr on a site of Ta", "r2SCAN": -0.283, "PBEsol": -0.269, "RPBE": -0.25}, {"member": "Nb on a site of Ta", "r2SCAN": -0.015, "PBEsol": -0.005, "RPBE": -0.006}, {"member": "Mo on a site of Ta", "r2SCAN": 0.221, "PBEsol": 0.213, "RPBE": 0.199}, {"member": "Ru on a site of Ta", "r2SCAN": 0.262, "PBEsol": 0.274, "RPBE": 0.232}, {"member": "Rh on a site of Ta", "r2SCAN": 0.17, "PBEsol": 0.202, "RPBE": 0.154}, {"member": "Pd on a site of Ta", "r2SCAN": 0.094, "PBEsol": 0.128, "RPBE": 0.084}, {"member": "Ag on a site of Ta", "r2SCAN": 0.033, "PBEsol": 0.059, "RPBE": 0.021}, {"member": "Cd on a site of Ta", "r2SCAN": 0.018, "PBEsol": 0.025, "RPBE": 0.002}, {"member": "In on a site of Ta", "r2SCAN": 0.016, "PBEsol": 0.007, "RPBE": -0.007}, {"member": "Sn on a site of Ta", "r2SCAN": -0.05, "PBEsol": -0.06, "RPBE": -0.075}, {"member": "Sb on a site of Ta", "r2SCAN": -0.178, "PBEsol": -0.182, "RPBE": -0.197}, {"member": "Te on a site of Ta", "r2SCAN": -0.325, "PBEsol": -0.322, "RPBE": -0.332}, {"member": "La on a site of Ta", "r2SCAN": -0.456, "PBEsol": -0.428, "RPBE": -0.457}, {"member": "Hf on a site of Ta", "r2SCAN": -0.21, "PBEsol": -0.217, "RPBE": -0.196}, {"member": "W on a site of Ta", "r2SCAN": 0.219, "PBEsol": 0.212, "RPBE": 0.196}, {"member": "Re on a site of Ta", "r2SCAN": 0.349, "PBEsol": 0.339, "RPBE": 0.308}, {"member": "Os on a site of Ta", "r2SCAN": 0.335, "PBEsol": 0.342, "RPBE": 0.294}, {"member": "Ir on a site of Ta", "r2SCAN": 0.25, "PBEsol": 0.278, "RPBE": 0.218}, {"member": "Au on a site of Ta", "r2SCAN": 0.108, "PBEsol": 0.133, "RPBE": 0.084}, {"member": "Pb on a site of Ta", "r2SCAN": -0.03, "PBEsol": -0.043, "RPBE": -0.062}, {"member": "Bi on a site of Ta", "r2SCAN": -0.122, "PBEsol": -0.135, "RPBE": -0.149}], "agreement": {"margin": 0.01, "all methods": {"on_each_member's_sign": {"agree": 36, "disagree": 3, "too_close_to_tell": 5}, "on_each_pair's_order": {"agree": 888, "disagree": 18, "too_close_to_tell": 40}}, "PBEsol against r2SCAN": {"on_each_member's_sign": {"agree": 37, "disagree": 3, "too_close_to_tell": 4}, "on_each_pair's_order": {"agree": 893, "disagree": 16, "too_close_to_tell": 37}, "mean_difference": 0.017, "mean_absolute_difference_as_percent_of_the_mean_size": 11.1, "mean_absolute_difference_in_changes_between_members_as_percent_of_their_mean_size": 10.2}, "RPBE against r2SCAN": {"on_each_member's_sign": {"agree": 37, "disagree": 2, "too_close_to_tell": 5}, "on_each_pair's_order": {"agree": 900, "disagree": 9, "too_close_to_tell": 37}, "mean_difference": 0.00655, "mean_absolute_difference_as_percent_of_the_mean_size": 13.0, "mean_absolute_difference_in_changes_between_members_as_percent_of_their_mean_size": 13.2}}}, {"quantity": "the segregation energy on the next site, 3.6 Å from the fault's middle, in eV", "methods_and_checks": ["Each energy is against a site far from the fault, and is negative where the fault binds the guest. r²SCAN relaxed a member in the DFT code, with plane waves and PAW, and any other functional is a single point on that structure, scaled to its own volume but for HSE06 and TASK. These segregation energies haven't been checked against measurements."], "members": [{"member": "a vacancy of Ta", "r2SCAN": -0.009, "PBEsol": -0.032, "RPBE": -0.028}, {"member": "Li on a site of Ta", "r2SCAN": -0.056, "PBEsol": -0.037, "RPBE": -0.047}, {"member": "Be on a site of Ta", "r2SCAN": 0.011, "PBEsol": 0.012, "RPBE": 0.007}, {"member": "Mg on a site of Ta", "r2SCAN": -0.005, "PBEsol": 0.012, "RPBE": 0.002}, {"member": "Al on a site of Ta", "r2SCAN": 0.034, "PBEsol": 0.044, "RPBE": 0.034}, {"member": "Si on a site of Ta", "r2SCAN": 0.09, "PBEsol": 0.094, "RPBE": 0.081}, {"member": "P on a site of Ta", "r2SCAN": 0.099, "PBEsol": 0.109, "RPBE": 0.078}, {"member": "S on a site of Ta", "note": "The guest lies 0.63 Å off its site at the reference, and not every direction was tried at each site. ", "r2SCAN": 0.038, "PBEsol": 0.06, "RPBE": 0.005}, {"member": "Ca on a site of Ta", "r2SCAN": -0.077, "PBEsol": -0.048, "RPBE": -0.051}, {"member": "Sc on a site of Ta", "r2SCAN": -0.07, "PBEsol": -0.057, "RPBE": -0.058}, {"member": "Ti on a site of Ta", "r2SCAN": -0.035, "PBEsol": -0.037, "RPBE": -0.033}, {"member": "V on a site of Ta", "note": "In PBEsol the largest moments at the main sites are 0, 0, 0 and 0 μB, unlike r²SCAN's, so its energies are of another magnetic state. In RPBE the largest moments at the main sites are 0, 0, 0 and 0 μB, unlike r²SCAN's, so its energies are of another magnetic state.", "r2SCAN": 0.023, "PBEsol": -0.006, "RPBE": -0.004}, {"member": "Cr on a site of Ta", "note": "In PBEsol the largest moments at the main sites are 0, 0, 0 and 0 μB, unlike r²SCAN's, so its energies are of another magnetic state. In RPBE the largest moments at the main sites are 1.17, 0.96, 0.99 and 0.83 μB, unlike r²SCAN's, so its energies are of another magnetic state.", "r2SCAN": 0.068, "PBEsol": 0.041, "RPBE": 0.041}, {"member": "Mn on a site of Ta", "note": "In PBEsol the largest moments at the main sites are 0, 1.11 and 0 μB, unlike r²SCAN's, so its energies are of another magnetic state. In RPBE the largest moments at the main sites are 2.01, 2.18 and 2.1 μB, unlike r²SCAN's, so its energies are of another magnetic state.", "r2SCAN": 0.064, "PBEsol": 0.085, "RPBE": 0.064}, {"member": "Fe on a site of Ta", "note": "In PBEsol the largest moments at the main sites are 0, 0 and 0 μB, unlike r²SCAN's, so its energies are of another magnetic state. In RPBE the largest moments at the main sites are 0.4, 1.14 and 0.99 μB, unlike r²SCAN's, so its energies are of another magnetic state.", "r2SCAN": 0.077, "PBEsol": 0.13, "RPBE": 0.107}, {"member": "Co on a site of Ta", "note": "In PBEsol the largest moments at the main sites are 0, 0 and 0 μB, unlike r²SCAN's, so its energies are of another magnetic state. In RPBE the largest moments at the main sites are 0, 0 and 0.68 μB, unlike r²SCAN's, so its energies are of another magnetic state.", "r2SCAN": 0.078, "PBEsol": 0.131, "RPBE": 0.108}, {"member": "Ni on a site of Ta", "r2SCAN": 0.101, "PBEsol": 0.1, "RPBE": 0.082}, {"member": "Cu on a site of Ta", "r2SCAN": 0.048, "PBEsol": 0.055, "RPBE": 0.04}, {"member": "Zn on a site of Ta", "r2SCAN": 0.033, "PBEsol": 0.043, "RPBE": 0.03}, {"member": "Ga on a site of Ta", "r2SCAN": 0.061, "PBEsol": 0.071, "RPBE": 0.057}, {"member": "Ge on a site of Ta", "r2SCAN": 0.099, "PBEsol": 0.109, "RPBE": 0.091}, {"member": "Se on a site of Ta", "r2SCAN": 0.116, "PBEsol": 0.133, "RPBE": 0.098}, {"member": "Y on a site of Ta", "r2SCAN": -0.066, "PBEsol": -0.045, "RPBE": -0.051}, {"member": "Zr on a site of Ta", "r2SCAN": -0.042, "PBEsol": -0.034, "RPBE": -0.035}, {"member": "Nb on a site of Ta", "r2SCAN": -0.002, "PBEsol": 0.0, "RPBE": -0.001}, {"member": "Mo on a site of Ta", "r2SCAN": 0.063, "PBEsol": 0.06, "RPBE": 0.054}, {"member": "Ru on a site of Ta", "r2SCAN": 0.161, "PBEsol": 0.155, "RPBE": 0.138}, {"member": "Rh on a site of Ta", "r2SCAN": 0.168, "PBEsol": 0.168, "RPBE": 0.144}, {"member": "Pd on a site of Ta", "r2SCAN": 0.144, "PBEsol": 0.153, "RPBE": 0.124}, {"member": "Ag on a site of Ta", "r2SCAN": 0.109, "PBEsol": 0.124, "RPBE": 0.097}, {"member": "Cd on a site of Ta", "r2SCAN": 0.098, "PBEsol": 0.113, "RPBE": 0.092}, {"member": "In on a site of Ta", "r2SCAN": 0.108, "PBEsol": 0.121, "RPBE": 0.102}, {"member": "Sn on a site of Ta", "r2SCAN": 0.122, "PBEsol": 0.136, "RPBE": 0.115}, {"member": "Sb on a site of Ta", "r2SCAN": 0.141, "PBEsol": 0.156, "RPBE": 0.131}, {"member": "Te on a site of Ta", "r2SCAN": 0.16, "PBEsol": 0.176, "RPBE": 0.146}, {"member": "La on a site of Ta", "r2SCAN": 0.04, "PBEsol": 0.064, "RPBE": 0.031}, {"member": "Hf on a site of Ta", "r2SCAN": -0.04, "PBEsol": -0.033, "RPBE": -0.033}, {"member": "W on a site of Ta", "r2SCAN": 0.06, "PBEsol": 0.056, "RPBE": 0.052}, {"member": "Re on a site of Ta", "r2SCAN": 0.126, "PBEsol": 0.118, "RPBE": 0.11}, {"member": "Os on a site of Ta", "r2SCAN": 0.176, "PBEsol": 0.168, "RPBE": 0.153}, {"member": "Ir on a site of Ta", "r2SCAN": 0.201, "PBEsol": 0.195, "RPBE": 0.174}, {"member": "Au on a site of Ta", "r2SCAN": 0.17, "PBEsol": 0.179, "RPBE": 0.147}, {"member": "Pb on a site of Ta", "r2SCAN": 0.169, "PBEsol": 0.182, "RPBE": 0.157}, {"member": "Bi on a site of Ta", "r2SCAN": 0.179, "PBEsol": 0.195, "RPBE": 0.168}], "agreement": {"margin": 0.01, "all methods": {"on_each_member's_sign": {"agree": 38, "disagree": 0, "too_close_to_tell": 6}, "on_each_pair's_order": {"agree": 808, "disagree": 21, "too_close_to_tell": 117}}, "PBEsol against r2SCAN": {"on_each_member's_sign": {"agree": 40, "disagree": 0, "too_close_to_tell": 4}, "on_each_pair's_order": {"agree": 820, "disagree": 17, "too_close_to_tell": 109}, "mean_difference": 0.00877, "mean_absolute_difference_as_percent_of_the_mean_size": 16.2, "mean_absolute_difference_in_changes_between_members_as_percent_of_their_mean_size": 19.3}, "RPBE against r2SCAN": {"on_each_member's_sign": {"agree": 38, "disagree": 0, "too_close_to_tell": 6}, "on_each_pair's_order": {"agree": 828, "disagree": 12, "too_close_to_tell": 106}, "mean_difference": -0.00714, "mean_absolute_difference_as_percent_of_the_mean_size": 15.8, "mean_absolute_difference_in_changes_between_members_as_percent_of_their_mean_size": 19.0}}}]}